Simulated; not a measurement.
{"formula": "RaYAgSe3", "space_group": "Cmcm", "property": "Bader charges", "method": {"name": "r²SCAN+rVV10, with Bader's analysis of the density", "program": "our DFT code", "known_error": "In our tests on over 100 crystals, our DFT code's and VASP's mean charges of an element differed by 0.01 e in the median, and by about 0.3 e at most, in perchlorates, where our DFT code's match a calculation with all the electrons."}, "notes": ["Sites are numbered by element in the order of the structure's list, and are given only where an element's atoms differ by 0.05 e or more.", "A Bader charge is not an oxidation state: in a salt it's usually smaller, and in an alloy it also counts how the atoms share the space.", "Our own script averages the atoms' charges, and gives any maximum of the density on a bond between two like atoms of a non-metal or metalloid to those atoms.", "The values leave out spin–orbit coupling.", "The remaining notes are on the crystal's structure and ground state.", "Nearly all the compounds of Ra from which the hull is built are copies of like elements' compounds, so a missing competing phase is likelier than usual.", "r²SCAN+rVV10 puts Cu's and Ag's filled d levels too high, so such a compound's gap is typically 0.6 to 1.1 eV too narrow, and can close."], "values": {"mean_charges_e": {"Ag": 0.13, "Ra": 1.5, "Y": 1.97, "Se": -1.2}, "charges_of_unlike_sites_e": {"Se1": -1.14, "Se2": -1.22}, "mean_basin_volumes_Å3": {"Ag": 20.3, "Ra": 30.5, "Y": 15.3, "Se": 33.1}}, "structure": {"cell": {"a": 4.289, "b": 14.378, "c": 10.739}, "sites": [["Ag", "4c", 0, 0.4664, 0.25], ["Ra", "4c", 0, 0.749, 0.25], ["Y", "4a", 0, 0, 0], ["Se", "4c", 0, 0.0736, 0.25], ["Se", "8f", 0, 0.3659, 0.0471]], "relaxed_in": "r²SCAN+rVV10", "starting_structure": "a guess, made by putting other elements into another crystal's structure, with its cell estimated from like compounds, by learned potentials and a fit to DFT's volumes"}, "ground_state": {"method": "r²SCAN+rVV10", "program": "our DFT code", "energy_above_hull_meV_per_atom": 0, "magnetic_order": "none"}, "run_times": {"this_property": ["Our DFT code, r²SCAN+rVV10 single point with Bader charges (12 atoms, 108 k-points): 41 s on 4 vCPUs (Intel Xeon)."]}}